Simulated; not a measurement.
{"material": "I-42d CuInTe₂(110) on R-3m KTbS₂(10-14)", "family": "junctions of semiconductors and insulators", "design": {"substrate": "KTbS2", "film": "CuInTe2", "fit": 1}, "method": "One abrupt interface between two stoichiometric slabs in vacuum, at 0 K, with the film strained to the substrate. Indices are on the axes of each space group's standard setting. Each crystal was relaxed beforehand in r²SCAN+rVV10 in VASP. The learned potential PET-MAD ranked its faces and endings, and with D3 chose the arrangement, and but for magnetic metals and some other magnets set the film's thinning and inner displacements and each slab's far face, which DFT holds as they are. r²SCAN+rVV10 in our DFT code (PAW, 480 eV, dipole correction) relaxed up to 6 Å on each side of the interface, and the same atoms of each slab alone, for up to three pairs of endings. The values are those of the pair with the highest work of separation less the cost of its two cuts, which is the potential's less what the bare slabs gain in DFT. Band edges are those of the unstrained bulk crystals in HSE06, plus any spin–orbit shift from r²SCAN in VASP, lined up by the atoms' potentials in each slab's middle, and followed to the interface along any field there.", "check_against_measurements": {"summary": "The valence offsets were compared with published measurements on 103 pairs, whatever face was measured, and the conduction offsets on 40, many of them derived from measured gaps. They were 0.91 and 0.93 eV off (root mean square). Half of the valence offsets were within 0.38 eV, but 19 missed by over 1 eV, and the worst by 3.9 eV. Sorted afterwards, those with a face that is said to be made neutral by a partly filled plane, or with a warning of a field, did no better than predicting no change, and those with a gap of over 6 eV were about 1.2 eV off. The work and the dipole are unchecked. About a fifth of the library was added after this comparison: most of its magnets, ordered alloys and semimetals, every crystal of over 24 atoms, and those with Pr, Nd or a noble gas.", "properties": {"valence offset": {"bar": "missed, with a mean error in a change of 0.92 eV, against a bar of 0.35 and 1.76 for predicting no change", "least_change_taken_as_resolved": "0.95 eV"}, "conduction offset": {"bar": "missed, with a mean error in a change of 0.70 eV, against a bar of 0.35 and 1.42 for predicting no change", "least_change_taken_as_resolved": "0.95 eV"}}}, "known_limit": "Where our DFT code holds a lanthanide's 4f shell in the core, it uses pslibrary's PAW files with an added f projector. That projector was set by agreement with VASP, so a repeat in VASP isn't wholly independent. Our DFT code often warns that a k-mesh, which is shifted off Γ, lacks the crystal's symmetry. For 107 bulk crystals with that warning, the HSE06 gaps were within 0.1 eV of VASP's. Its effect on the slabs is untested.", "warnings": ["The 4f electrons of Tb are held in the core, as for a trivalent atom, by pslibrary's PAW files with an added f projector that was set by agreement with VASP.", "Nothing tests how far the two crystals would react in time, or whether this interface could be grown. Other faces, endings or oxygen contents can give very different values."], "substrate": {"formula": "KTbS2", "space_group": "R-3m", "lattice_lengths_A": [4.038, 4.038, 21.829], "face": "(10-14)", "cells_in_the_ending": 1, "outer_planes_before_relaxing": "KTbS, S at 0.4 Å, KTbS at 3.1 Å", "on_the_relaxed_bare_face": "each element's outermost atom lies at a depth of 0.0 Å for K, 0.0 Å for S and 0.4 Å for Tb", "hse06_gap_eV": 3.14, "r2scan_rvv10_gap_without_spin_orbit_coupling_eV": 2.6, "spin_orbit_coupling_included": true, "bare_ionisation_energy_eV": 5.38, "bare_electron_affinity_eV": 2.24}, "film": {"formula": "CuInTe2", "space_group": "I-42d", "lattice_lengths_A": [6.209, 6.209, 12.407], "face": "(110)", "cells_in_the_ending": 1, "outer_planes_before_relaxing": "CuInTe, Te at 0.3 Å, CuInTe at 2.3 Å, Te at 2.5 Å", "on_the_relaxed_bare_face": "each element's outermost atom lies at a depth of 0.0 Å for Te, 0.9 Å for In and 0.9 Å for Cu", "note": "The lattice lengths are the unstrained crystal's, and the bare levels the strained film's.", "hse06_gap_eV": 0.83, "r2scan_rvv10_gap_without_spin_orbit_coupling_eV": 0.46, "spin_orbit_coupling_included": true, "bare_ionisation_energy_eV": 4.97, "bare_electron_affinity_eV": 4.14}, "fit": "2 cells of CuInTe₂(110) on 3 of KTbS₂(10-14), with [1-10] along [20-2-1], in 104.7 Å² and 172 atoms; the film is strained by −1.6% and −2.4% in the plane and +1.9% along its normal", "values": {"valence_offset_eV": 1.7, "conduction_offset_eV": -0.61, "work_of_separation_J_per_m2": 0.4, "shortest_distance_across_A": 2.29, "interface_dipole_eV": 1.29, "alignment": "straddling (type I), with the lower conduction edge in CuInTe₂ and the higher valence edge in CuInTe₂"}, "standard_errors": {}, "definitions": {"valence_offset_eV": "The film's valence edge less the substrate's.", "conduction_offset_eV": "The film's conduction edge less the substrate's.", "work_of_separation_J_per_m2": "The energy to part the interface into two relaxed slabs, with the film still strained.", "shortest_distance_across_A": "The shortest distance between an atom of the substrate and one of the film.", "interface_dipole_eV": "How far joining raises the film's levels against the substrate's, from where a common vacuum level puts them."}, "search": ["the learned potential PET-MAD, with D3's dispersion, relaxed 32 placings, and has a work of separation of 0.43 J/m² for this one", "KTbS₂ ends, before relaxing and in one cell of its face, in KTbS, S at 0.4 Å, KTbS at 3.1 Å", "CuInTe₂ ends, before relaxing and in one cell of its face, in CuInTe, Te at 0.3 Å, CuInTe at 2.3 Å, Te at 2.5 Å", "the potential has no spin, and was given Y in place of Tb"], "other_endings": [], "bonding": "shortest distance across 2.29 Å (Cu–S, the film's atom first); contacts within 1.17 times their covalent radii and 0.7 Å of both atoms' shortest: Cu–S 1.0 per nm² at 2.29 Å, In–S 1.9 per nm² at 2.65–2.82 Å, Te–Tb 1.9 per nm² at 3.07–3.17 Å, Te–K 2.9 per nm² at 3.21–3.60 Å", "structure": {"cell_A": [[0.0, 8.642, 0.0], [-12.115, 0.0, 0.0], [0.0, 0.0, 57.6]], "symbols": "S K Tb S S K Tb S S K Tb S S K Tb S S K Tb S S K Tb S S K Tb S S K Tb S S K Tb S S K Tb S S K Tb S S K Tb S S K Tb S S K Tb S S K Tb S S K Tb S S K Tb S S K Tb S S K Tb S S K Tb S S K Tb S Te Cu In Te Te Cu In Te Te Cu In Te Te Cu In Te Te Cu In Te Te Cu In Te Te Cu In Te Te Cu In Te Te Cu In Te Te Cu In Te Te Cu In Te Te Cu In Te Te Cu In Te Te Cu In Te Te Cu In Te Te Cu In Te Te Cu In Te Te Cu In Te Te Cu In Te Te Cu In Te Te Cu In Te Te Cu In Te", "substrate_atoms": 84, "positions_from_the_learned_potential_A": [[-6.06, 8.43, 7.12], [-8.07, 5.93, 7.13], [-8.08, 1.52, 7.5], [-6.06, 3.44, 7.47], [-4.04, 1.64, 10.15], [-6.06, 7.82, 10.22], [-6.06, 3.56, 10.22], [-8.08, 5.41, 10.4], [-6.06, 3.53, 12.99], [-8.08, 1.09, 13.17], [-8.08, 5.42, 13.17], [-6.06, 7.3, 13.35], [-4.04, 5.42, 15.94], [-6.06, 2.98, 16.12], [-6.06, 7.3, 16.12], [-8.08, 0.54, 16.3], [-6.06, 7.31, 18.88], [-8.08, 4.87, 19.06], [-8.08, 0.55, 19.06], [-6.06, 2.43, 19.24], [-4.04, 0.55, 21.83], [-6.08, 6.77, 22.04], [-6.06, 2.39, 22.0], [-8.02, 4.28, 22.11], [-6.14, 2.44, 25.04], [-8.22, 8.56, 25.43], [-8.17, 4.39, 24.76], [-6.14, 6.16, 25.12], [-2.02, 8.43, 7.12], [-4.03, 5.93, 7.13], [-4.04, 1.52, 7.5], [-2.02, 3.44, 7.47], [-12.11, 1.64, 10.15], [-2.02, 7.82, 10.22], [-2.02, 3.56, 10.22], [-4.04, 5.41, 10.4], [-2.02, 3.53, 12.99], [-4.04, 1.09, 13.17], [-4.04, 5.42, 13.17], [-2.02, 7.3, 13.35], [-0.0, 5.42, 15.94], [-2.02, 2.98, 16.12], [-2.02, 7.3, 16.12], [-4.04, 0.54, 16.3], [-2.02, 7.31, 18.88], [-4.04, 4.87, 19.06], [-4.04, 0.55, 19.06], [-2.02, 2.43, 19.24], [-0.02, 0.55, 21.8], [-1.99, 6.75, 22.03], [-2.03, 2.45, 22.02], [-4.07, 4.32, 22.29], [-2.0, 2.5, 24.74], [-3.92, 8.63, 24.87], [-4.02, 4.34, 25.06], [-1.85, 6.13, 25.55], [-10.09, 8.43, 7.12], [-12.11, 5.93, 7.13], [-0.0, 1.52, 7.5], [-10.09, 3.44, 7.47], [-8.08, 1.64, 10.15], [-10.09, 7.82, 10.22], [-10.1, 3.56, 10.22], [-0.0, 5.41, 10.4], [-10.1, 3.53, 12.99], [-12.11, 1.09, 13.17], [-12.11, 5.42, 13.17], [-10.1, 7.3, 13.35], [-8.08, 5.42, 15.94], [-10.1, 2.98, 16.12], [-10.1, 7.3, 16.12], [-12.11, 0.54, 16.3], [-10.1, 7.31, 18.88], [-12.11, 4.87, 19.06], [-12.11, 0.55, 19.06], [-10.1, 2.43, 19.24], [-8.05, 0.55, 21.83], [-10.07, 6.76, 21.91], [-10.08, 2.39, 21.96], [-0.01, 4.3, 22.11], [-10.03, 2.42, 24.64], [-12.1, 0.06, 24.87], [-11.99, 4.28, 24.8], [-10.1, 6.15, 24.83], [-4.69, 8.49, 50.34], [-5.87, 1.94, 49.51], [-11.85, 1.76, 49.48], [-4.62, 3.87, 50.48], [-7.9, 1.79, 48.04], [-9.63, 8.48, 48.15], [-9.35, 4.17, 47.92], [-1.84, 2.2, 47.73], [-4.82, 4.23, 45.87], [-0.3, 1.94, 45.7], [-6.39, 1.93, 45.7], [-4.81, 8.28, 45.55], [-1.78, 1.8, 43.62], [-9.39, 4.1, 43.47], [-9.4, 8.43, 43.47], [-7.83, 2.09, 43.31], [-4.8, 8.57, 41.39], [-6.35, 1.95, 41.23], [-0.31, 1.95, 41.23], [-4.81, 3.96, 41.08], [-7.84, 1.8, 39.15], [-9.39, 8.43, 39.0], [-9.4, 4.11, 39.0], [-1.77, 2.09, 38.84], [-4.8, 4.25, 36.91], [-0.3, 1.95, 36.76], [-6.37, 1.95, 36.76], [-4.81, 8.28, 36.61], [-1.78, 1.8, 34.68], [-9.39, 4.1, 34.52], [-9.4, 8.43, 34.52], [-7.83, 2.09, 34.37], [-4.98, 8.58, 32.58], [-6.51, 1.94, 32.15], [-0.21, 1.94, 32.36], [-4.94, 3.95, 32.24], [-7.86, 1.81, 29.96], [-9.34, 8.34, 29.9], [-9.37, 4.16, 30.02], [-1.88, 2.13, 30.15], [-4.4, 4.3, 28.08], [-6.04, 6.14, 27.41], [-6.0, 2.13, 27.77], [-4.76, 8.32, 27.96], [-10.75, 4.17, 50.34], [-11.92, 6.26, 49.51], [-5.79, 6.08, 49.48], [-10.68, 8.19, 50.48], [-1.84, 6.11, 48.04], [-3.58, 4.16, 48.15], [-3.3, 8.49, 47.92], [-7.9, 6.52, 47.73], [-10.88, 8.55, 45.87], [-6.36, 6.26, 45.7], [-0.33, 6.25, 45.7], [-10.86, 3.96, 45.55], [-7.84, 6.12, 43.62], [-3.33, 8.43, 43.47], [-3.34, 4.11, 43.47], [-1.77, 6.42, 43.31], [-10.86, 4.25, 41.39], [-0.3, 6.27, 41.23], [-6.37, 6.27, 41.23], [-10.86, 8.28, 41.08], [-1.78, 6.12, 39.15], [-3.33, 4.1, 39.0], [-3.34, 8.43, 39.0], [-7.83, 6.42, 38.84], [-10.86, 8.57, 36.91], [-6.35, 6.27, 36.76], [-0.31, 6.27, 36.76], [-10.86, 3.96, 36.61], [-7.84, 6.12, 34.68], [-3.33, 8.43, 34.52], [-3.34, 4.11, 34.52], [-1.77, 6.42, 34.37], [-10.81, 4.28, 32.43], [-0.21, 6.32, 32.34], [-6.49, 6.27, 32.19], [-10.74, 8.3, 32.09], [-1.78, 6.21, 30.34], [-3.3, 4.21, 30.36], [-3.38, 8.46, 30.34], [-7.72, 6.36, 29.62], [-10.86, 8.46, 27.87], [-0.04, 1.8, 28.51], [-0.55, 6.36, 27.81], [-11.11, 3.98, 27.82]], "relaxed_positions_A": [[-6.06, 8.43, 7.12], [-8.07, 5.93, 7.13], [-8.08, 1.52, 7.5], [-6.06, 3.44, 7.47], [-4.04, 1.64, 10.15], [-6.06, 7.82, 10.22], [-6.06, 3.56, 10.22], [-8.08, 5.41, 10.4], [-6.06, 3.53, 12.99], [-8.08, 1.09, 13.17], [-8.08, 5.42, 13.17], [-6.06, 7.3, 13.35], [-4.04, 5.42, 15.94], [-6.06, 2.98, 16.12], [-6.06, 7.3, 16.12], [-8.08, 0.54, 16.3], [-6.06, 7.31, 18.88], [-8.08, 4.87, 19.06], [-8.08, 0.55, 19.06], [-6.06, 2.43, 19.24], [-4.04, 0.54, 21.83], [-6.08, 6.77, 22.05], [-6.06, 2.39, 22.02], [-8.03, 4.29, 22.13], [-6.12, 2.43, 25.01], [-8.21, 8.58, 25.45], [-8.17, 4.41, 24.8], [-6.13, 6.18, 25.11], [-2.02, 8.43, 7.12], [-4.03, 5.93, 7.13], [-4.04, 1.52, 7.5], [-2.02, 3.44, 7.47], [-12.11, 1.64, 10.15], [-2.02, 7.82, 10.22], [-2.02, 3.56, 10.22], [-4.04, 5.41, 10.4], [-2.02, 3.53, 12.99], [-4.04, 1.09, 13.17], [-4.04, 5.42, 13.17], [-2.02, 7.3, 13.35], [0.0, 5.42, 15.94], [-2.02, 2.98, 16.12], [-2.02, 7.3, 16.12], [-4.04, 0.54, 16.3], [-2.02, 7.31, 18.88], [-4.04, 4.87, 19.06], [-4.04, 0.55, 19.06], [-2.02, 2.43, 19.24], [-0.02, 0.54, 21.8], [-1.99, 6.75, 22.05], [-2.03, 2.45, 22.03], [-4.07, 4.32, 22.28], [-2.01, 2.5, 24.74], [-3.92, 8.64, 24.88], [-4.02, 4.34, 25.06], [-1.86, 6.13, 25.55], [-10.09, 8.43, 7.12], [-12.11, 5.93, 7.13], [-0.0, 1.52, 7.5], [-10.09, 3.44, 7.47], [-8.08, 1.64, 10.15], [-10.09, 7.82, 10.22], [-10.1, 3.56, 10.22], [-0.0, 5.41, 10.4], [-10.1, 3.53, 12.99], [-12.11, 1.09, 13.17], [-12.11, 5.42, 13.17], [-10.1, 7.3, 13.35], [-8.08, 5.42, 15.94], [-10.1, 2.98, 16.12], [-10.1, 7.3, 16.12], [-12.11, 0.54, 16.3], [-10.1, 7.31, 18.88], [-12.11, 4.87, 19.06], [-12.11, 0.55, 19.06], [-10.1, 2.43, 19.24], [-8.05, 0.54, 21.83], [-10.07, 6.76, 21.92], [-10.08, 2.39, 21.98], [-0.0, 4.31, 22.11], [-10.03, 2.41, 24.65], [-12.1, 0.07, 24.88], [-12.0, 4.29, 24.81], [-10.11, 6.17, 24.84], [-4.71, 8.49, 50.36], [-5.88, 1.94, 49.53], [-11.86, 1.77, 49.5], [-4.64, 3.87, 50.5], [-7.91, 1.79, 48.06], [-9.65, 8.48, 48.17], [-9.37, 4.18, 47.94], [-1.85, 2.2, 47.75], [-4.83, 4.24, 45.89], [-0.32, 1.95, 45.72], [-6.4, 1.93, 45.72], [-4.82, 8.29, 45.57], [-1.8, 1.81, 43.64], [-9.4, 4.11, 43.49], [-9.41, 8.44, 43.49], [-7.84, 2.1, 43.33], [-4.82, 8.58, 41.4], [-6.37, 1.95, 41.25], [-0.33, 1.95, 41.25], [-4.82, 3.97, 41.1], [-7.85, 1.81, 39.17], [-9.4, 8.43, 39.02], [-9.41, 4.12, 39.01], [-1.79, 2.1, 38.86], [-4.82, 4.26, 36.93], [-0.31, 1.95, 36.78], [-6.38, 1.95, 36.78], [-4.82, 8.29, 36.63], [-1.8, 1.81, 34.7], [-9.4, 4.11, 34.54], [-9.41, 8.44, 34.54], [-7.84, 2.1, 34.39], [-4.98, 8.59, 32.58], [-6.52, 1.94, 32.16], [-0.22, 1.93, 32.38], [-4.95, 3.95, 32.24], [-7.87, 1.8, 29.97], [-9.34, 8.33, 29.94], [-9.37, 4.16, 30.07], [-1.87, 2.12, 30.15], [-4.4, 4.31, 28.1], [-6.05, 6.11, 27.4], [-5.98, 2.13, 27.81], [-4.75, 8.29, 27.97], [-10.77, 4.17, 50.36], [-11.94, 6.26, 49.53], [-5.81, 6.09, 49.5], [-10.69, 8.19, 50.5], [-1.85, 6.11, 48.06], [-3.59, 4.16, 48.17], [-3.31, 8.5, 47.94], [-7.91, 6.53, 47.75], [-10.89, 8.56, 45.89], [-6.37, 6.27, 45.72], [-0.35, 6.25, 45.72], [-10.88, 3.97, 45.57], [-7.85, 6.13, 43.64], [-3.34, 8.43, 43.49], [-3.35, 4.12, 43.49], [-1.79, 6.42, 43.33], [-10.88, 4.26, 41.4], [-0.31, 6.27, 41.25], [-6.38, 6.28, 41.25], [-10.88, 8.29, 41.1], [-1.8, 6.13, 39.17], [-3.34, 4.11, 39.02], [-3.35, 8.44, 39.01], [-7.84, 6.42, 38.86], [-10.88, 8.58, 36.93], [-6.37, 6.27, 36.78], [-0.33, 6.28, 36.78], [-10.88, 3.97, 36.63], [-7.85, 6.13, 34.7], [-3.34, 8.43, 34.54], [-3.35, 4.12, 34.54], [-1.79, 6.42, 34.39], [-10.83, 4.28, 32.46], [-0.22, 6.33, 32.36], [-6.49, 6.27, 32.2], [-10.75, 8.29, 32.1], [-1.77, 6.18, 30.34], [-3.3, 4.2, 30.38], [-3.37, 8.45, 30.36], [-7.73, 6.36, 29.62], [-10.86, 8.48, 27.89], [-0.04, 1.82, 28.53], [-0.52, 6.36, 27.82], [-11.09, 3.97, 27.84]], "largest_force_eV_per_A": 0.053}, "run_times": ["structure search with the learned potential PET-MAD and D3 (172 atoms): 351 s on 16 vCPUs (AMD EPYC).", "r²SCAN+rVV10 potentials and edges of a bulk crystal in our DFT code, 2 runs (4 to 8 atoms): 4 to 7 s each on 16 vCPUs (AMD EPYC).", "HSE06 band edges of a bulk crystal in our DFT code (4 atoms): 38 s on 16 vCPUs (Intel Xeon).", "HSE06 band edges of a bulk crystal in our DFT code (8 atoms): 14 s on 16 vCPUs (AMD EPYC).", "r²SCAN+rVV10 relaxation of a slab in our DFT code, 3 runs (84 to 172 atoms): 137 to 771 s each on 16 vCPUs (Intel Xeon).", "r²SCAN+rVV10 single point of a slab in our DFT code, 3 runs (84 to 172 atoms): 159 to 531 s each on 16 vCPUs (AMD EPYC, Intel Xeon)."]}